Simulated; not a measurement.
{"formula": "V10Ge6C", "space_group": "P-31m", "property": "plasma frequency and Fermi velocity", "method": {"name": "r²SCAN", "program": "The DFT code and BoltzTraP2 26.3.1", "known_error": "In our tests on 28 metals, its plasma frequencies missed the measured ones by 13% in the median and were mostly too high, most of all in the magnets Fe and FeSn, at 1.7 and 2.6 times the measured."}, "notes": ["BoltzTraP2 interpolated the bands from 869 irreducible k-points. The sums over the Fermi surface are at 300 K, without spin–orbit coupling. The plasma frequency is Drude's, unscreened. All electrons are taken to have one mean free path λ, which isn't calculated. Correlations that make electrons heavier are left out.", "These are the figures of the magnetic order that is given, and can change much with that order."], "caution": "The crystal's structure or ground state is in some doubt; see the notes after the results.", "values": {"plasma_frequency_eV": 2.53, "rms_fermi_velocity_1e5_m_per_s": 2.13, "resistivity_times_mean_free_path_1e-16_ohm_m2": 17.7, "lowest_plasma_frequency_eV": 2.46, "highest_plasma_frequency_eV": 2.65, "resistivity_times_mean_free_path_along_best_axis_1e-16_ohm_m2": 16.6, "resistivity_times_mean_free_path_along_worst_axis_1e-16_ohm_m2": 18.3, "spin_polarisation_of_current_percent": 5}, "structure": {"cell": {"a": 7.247, "c": 4.892}, "sites": [["V", "2c", "1/3", "2/3", 0], ["V", "2d", "1/3", "2/3", 0.5], ["V", "6k", 0.2337, 0, 0.2437], ["Ge", "6k", 0.3984, 0, 0.745], ["C", "1a", 0, 0, 0]], "relaxed_in": "r²SCAN", "starting_structure": "a guess, made by putting other elements into another crystal's structure, and relaxing or resizing it with learned potentials"}, "ground_state": {"method": "r²SCAN", "program": "dft", "energy_above_hull_meV_per_atom": 0, "magnetic_order": "ferrimagnetic", "kind_of_order_is_decided_in_this_method": false}, "notes_on_the_results": {"notes": ["The plasma frequency is 2.46 eV in the ab plane and 2.65 along c, with a root mean square of 2.53.", "The resistivity times λ is 18.3 × 10⁻¹⁶ Ω m² in the ab plane and 16.6 along c, with a harmonic mean of 17.7.", "The mean plasma frequency is 1.83 eV for the majority spin and 1.74 eV for the minority spin, which add in squares. In these sums the two spins have 0.43 and 0.27 states per eV and atom, with root-mean-square velocities of 1.97 and 2.36 × 10⁵ m/s. With one relaxation time, the current's spin polarisation is 5%, in favour of the majority spin.", "The remaining notes are on the crystal's structure and ground state.", "The magnetic order is undecided, since the lowest states are too close to rank with confidence. DFT often gives a metal weak moments that the real one lacks, so this one's may not be real."]}, "run_times": {"this_property": ["r²SCAN single point with band energies, 8 runs (17 atoms, 490 k-points, spin-polarised): from 31 s (bands at 64 k-points) to 71 s (bands at 434 k-points) on 16 vCPUs (AMD EPYC), summing to 7.3 min.", "BoltzTraP2, band interpolation and Boltzmann transport, 4 runs (17 atoms): from 7 s (25 bands, 138 irreducible k-points) to 15 s (25 bands, 869 irreducible k-points) on 4 vCPUs (AMD EPYC), summing to 40 s.", "Together these used 2.0 vCPU-hours."]}}